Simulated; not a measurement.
{"subject": "Segregation of Na to the Σ5 (210)[001] symmetric tilt boundary of Mo (bcc)", "series": ["Guests at the Σ5 (210)[001] symmetric tilt boundary of Mo (bcc), in which the guest changes", "Na at the grain boundaries of Mo (bcc), in which the boundary changes", "Na at the Σ5 (210)[001] symmetric tilt boundary of bcc metals, in which the host changes"], "method": "Plane-wave PAW r²SCAN, at a cutoff of 450 eV, with no spin–orbit coupling, zero-point energy or entropy. The periodic cell has 146 sites and one guest for every 0.89 nm² of the boundary, 7.0 Å from its images. Its size is fixed, and its second boundary, whose atoms are held, is 13.1 Å away. The learned potential PET-MAD proposed forms at the boundary from 38 starts. r²SCAN relaxed 7 of those forms, mostly the likeliest to be lowest. The perfect crystal, in a cell of 128 sites, was searched likewise. The starts had the guest both on sites and in holes, and an atom that it replaces goes to the perfect crystal. A guest beside a vacancy wasn't tried, and a large one may lie lower there. Relaxations ran to 0.015 eV/Å, looser than the program's default, on 4 k-points with a Gaussian smearing of 0.25 eV. Each energy is a single point on 24 k-points, at a smearing of 0.15 eV, with a search for lower electronic states, extrapolated to no smearing. In those the program solves a few k-points and interpolates to the rest, which isn't its default, and the search's trials take a coarser mesh. The other cells' meshes are about as dense. The other methods are such single points on r²SCAN's lowest structures, scaled to their own volume of Mo: PBEsol (300 eV, lengths × 0.9932) and RPBE (300 eV, lengths × 1.008). Neighbours are an element's atoms up to 1.25 times as far as its nearest. A segregation energy is a form's energy less that of the guest's lowest form in the perfect crystal, so a negative one means that the boundary binds it. Whether the guest would dissolve or precipitate isn't tested.", "known_errors": "In our tests on 14 cases in metals, twice the area moved the lowest segregation energy by 0.04 eV on average (6% of the mean size, and at most 0.20 eV), and the change in the work of separation by 0.05 eV on average (5% of the mean size, and at most 0.39 eV). Harder searches on other potentials found a form over 0.05 eV lower, in the bulk or at the boundary, in none of 40 random cases, and on the faces in 1 of 40.", "lab_check": "This sort missed its lab check, of segregation energies in metals. Differences between guests' enthalpies in one metal were off by 0.43 eV, or 139% of their measured size. The median of three of our higher-energy boundaries stood for a polycrystal. Ours is the lowest site's energy at 0 K, while a measurement is made hot, and averages over many sites.", "clean_boundary": {"method": "r²SCAN", "crystal": "bcc", "sigma": 5, "disorientation_deg": 36.87, "energy_J_m2": 2.16, "excess_volume_A": 0.24, "work_of_separation_J_m2": 4.6, "roomiest_hole_radius_A": 2.07, "roomiest_hole_radius_in_the_bulk_A": 1.76, "repeat_in_coincidence_cells": 4, "found_by": "A search of 8,089 trials on interatomic potentials, ranked by the learned PET-MAD, varied the grains' slide, the boundary's number of atoms and its repeat, at the crystal's composition. r²SCAN relaxed the lowest candidates, and this is the lowest of those that ended soundly, or the simplest that ties with it. Another form lies within 3% of its energy."}, "in_the_perfect_crystal": [{"form": "in place of Mo", "r²SCAN": {"site_without_the_guest": {"neighbours": "14 Mo at a mean 2.91 Å", "Voronoi_volume_A3": 15.6}, "guest_to_neighbours_A": {"Mo": [2.78, 2.78, 2.78, 2.78, 2.78, 2.78, 2.78, 2.78, 3.14, 3.14, 3.14, 3.14, 3.14, 3.14]}, "guest_Voronoi_volume_A3": 16.3, "largest_move_of_the_host_A": 0.06, "guest_Bader_charge_e": 0.71}}], "at_the_boundary": [{"form": "in place of Mo, 1.4 Å from the plane (the roomiest site)", "such_places_per_nm2": 2.25, "r²SCAN": {"site_without_the_guest": {"neighbours": "15 Mo at a mean 3.06 Å", "Voronoi_volume_A3": 18.1}, "guest_to_neighbours_A": {"Mo": [2.88, 2.89, 2.9, 2.92, 3.03, 3.1, 3.12, 3.14, 3.15, 3.15, 3.17, 3.17, 3.19, 3.49, 3.52]}, "guest_Voronoi_volume_A3": 19.5, "largest_move_of_the_host_A": 0.18, "guest_Bader_charge_e": 0.73, "segregation_energy_eV": -1.09}}, {"form": "in place of Mo, 1.4 Å from the plane", "such_places_per_nm2": 2.25, "r²SCAN": {"site_without_the_guest": {"neighbours": "14 Mo at a mean 3.03 Å", "Voronoi_volume_A3": 17.8}, "guest_off_that_site_A": 0.32, "guest_to_neighbours_A": {"Mo": [2.88, 2.89, 2.9, 2.91, 3.04, 3.08, 3.12, 3.14, 3.15, 3.15, 3.16, 3.18, 3.18, 3.49, 3.52]}, "guest_Voronoi_volume_A3": 19.5, "largest_move_of_the_host_A": 0.54, "guest_Bader_charge_e": 0.73, "segregation_energy_eV": -1.05}}, {"form": "in place of Mo, 1.5 Å from the plane", "such_places_per_nm2": 2.25, "r²SCAN": {"site_without_the_guest": {"neighbours": "14 Mo at a mean 3.02 Å", "Voronoi_volume_A3": 17.6}, "guest_off_that_site_A": 0.36, "guest_to_neighbours_A": {"Mo": [2.87, 2.89, 2.89, 2.92, 3.0, 3.11, 3.12, 3.13, 3.15, 3.16, 3.17, 3.18, 3.2, 3.5, 3.52]}, "guest_Voronoi_volume_A3": 19.5, "largest_move_of_the_host_A": 0.77, "guest_Bader_charge_e": 0.73, "segregation_energy_eV": -1.02}}, {"form": "in place of Mo, 1.5 Å from the plane", "such_places_per_nm2": 2.25, "r²SCAN": {"site_without_the_guest": {"neighbours": "14 Mo at a mean 3.01 Å", "Voronoi_volume_A3": 17.5}, "guest_off_that_site_A": 0.38, "guest_to_neighbours_A": {"Mo": [2.75, 2.8, 2.8, 2.89, 2.91, 3.13, 3.13, 3.14, 3.15, 3.16, 3.18, 3.22]}, "guest_Voronoi_volume_A3": 19.0, "largest_move_of_the_host_A": 0.29, "guest_Bader_charge_e": 0.73, "segregation_energy_eV": -0.94}}, {"form": "in place of Mo, on the plane", "such_places_per_nm2": 1.13, "r²SCAN": {"site_without_the_guest": {"neighbours": "8 Mo at a mean 2.70 Å", "Voronoi_volume_A3": 16.4}, "guest_to_neighbours_A": {"Mo": [2.57, 2.57, 2.63, 2.64, 2.86, 2.87, 2.98, 2.99]}, "guest_Voronoi_volume_A3": 17.4, "largest_move_of_the_host_A": 0.1, "guest_Bader_charge_e": 0.7, "segregation_energy_eV": -0.59}}, {"form": "in place of Mo, on the plane", "such_places_per_nm2": 2.25, "r²SCAN": {"site_without_the_guest": {"neighbours": "9 Mo at a mean 2.75 Å", "Voronoi_volume_A3": 16.4}, "guest_to_neighbours_A": {"Mo": [2.58, 2.58, 2.63, 2.64, 2.85, 2.88, 2.95, 3.02, 3.22]}, "guest_Voronoi_volume_A3": 17.4, "largest_move_of_the_host_A": 0.26, "guest_Bader_charge_e": 0.7, "segregation_energy_eV": -0.57}}, {"form": "in place of Mo, 2.5 Å from the plane (the tightest site)", "such_places_per_nm2": 2.25, "r²SCAN": {"site_without_the_guest": {"neighbours": "13 Mo at a mean 2.85 Å", "Voronoi_volume_A3": 15.2}, "guest_to_neighbours_A": {"Mo": [2.65, 2.67, 2.67, 2.68, 2.79, 2.8, 2.87, 2.87, 2.99, 3.08, 3.13, 3.14, 3.24]}, "guest_Voronoi_volume_A3": 16.0, "largest_move_of_the_host_A": 0.2, "guest_Bader_charge_e": 0.7, "segregation_energy_eV": -0.2}}], "lowest_form": {"segregation_energy_eV": {"r²SCAN": -1.09, "PBEsol": -0.89, "RPBE": -1.01}, "agreement": "The methods agree on the sign. In r²SCAN, PBEsol and RPBE the boundary binds the guest. They span 0.20 eV, or 18% of the largest."}, "cohesion": {"method": "The cell is parted at the weakest cut that was found for the clean boundary (others may be as weak) by 13 Å of vacuum, with a dipole correction, and relaxed. The change in the work of separation is the guest's energy on the faces less that in its lowest form at the boundary (Rice and Wang's measure), so a positive one strengthens it and a negative one embrittles it. This is ideal brittle parting, with no plasticity, and it matters only as far as the guest gathers there. r²SCAN relaxed 4 of the potential's forms on the faces. Some places that would also draw an added Mo atom out of the perfect crystal aren't counted for an added guest.", "lab_check": "This sort passed its lab check, of the sign of a guest's effect on cohesion in metals. Most of those measurements are loose, and the size of the change is unchecked.", "with_the_guest_in_its_lowest_form_on_or_just_under_either_face": {"form": "in place of Mo, 1.0 Å beyond the outermost plane of a face", "r²SCAN": {"site_without_the_guest": {"neighbours": "7 Mo at a mean 2.77 Å"}, "guest_off_that_site_A": 1.26, "guest_to_neighbours_A": {"Mo": [3.26, 3.29, 3.29, 3.42, 3.42, 3.52, 3.52]}, "largest_move_of_the_host_A": 0.09, "guest_Bader_charge_e": 0.79, "change_in_work_function_eV": -0.53, "segregation_energy_eV": -4.48}, "change_in_work_of_separation_eV_per_guest": {"r²SCAN": -3.39, "PBEsol": -3.61, "RPBE": -3.27}, "at_this_coverage": {"r²SCAN": {"J_m2": -0.61, "percent_of_the_clean_work": -13.3}}, "agreement": "The methods agree on the sign. In r²SCAN, PBEsol and RPBE it lowers the work of separation of the boundary. They span 0.34 eV, or 9% of the largest."}, "with_the_guest_left_where_that_cut_finds_it": {"form": "0.3 Å beyond the outermost plane of a face, with one Mo site left empty 1.7 Å away", "r²SCAN": {"site_without_the_guest": {"neighbours": "10 Mo at a mean 2.86 Å"}, "guest_off_that_site_A": 1.72, "guest_to_neighbours_A": {"Mo": [3.19, 3.2, 3.44, 3.45, 3.58, 3.58, 3.92, 3.92]}, "largest_move_of_the_host_A": 0.13, "guest_Bader_charge_e": 0.78, "change_in_work_function_eV": -0.33, "segregation_energy_eV": -3.01}, "change_in_work_of_separation_eV_per_guest": {"r²SCAN": -1.92, "PBEsol": -2.09, "RPBE": -1.92}, "at_this_coverage": {"r²SCAN": {"J_m2": -0.35, "percent_of_the_clean_work": -7.5}}, "agreement": "The methods agree on the sign. In r²SCAN, PBEsol and RPBE it lowers the work of this parting, which isn't the easiest. They span 0.17 eV, or 8% of the largest."}}, "structure": {"about": "The lowest form at the boundary, relaxed in r²SCAN, in Å, from the guest outwards. The boundary is normal to z.", "cell": [[12.603, 0.0, 0.0], [0.0, 7.045, 0.0], [0.0, 0.0, 26.192]], "atoms": "Na 0.00 0.00 0.00; Mo 1.64 2.37 0.10; Mo -1.62 2.39 0.11; Mo -1.70 -2.00 -1.21; Mo 1.72 -1.99 -1.25; Mo 1.25 -2.43 1.30; Mo -1.39 -2.40 1.38; Mo -1.58 0.83 -2.55; Mo 1.60 0.83 -2.57; Mo -3.12 0.10 -0.36; Mo -0.02 2.25 2.20; Mo 1.62 0.12 2.72; Mo 3.15 0.11 -0.38; Mo -1.65 0.13 2.73; Mo 0.01 -1.24 -3.26; Mo 0.01 2.97 -1.89; Mo -0.02 -1.91 3.59; Mo 3.12 2.28 2.17; Mo -3.13 2.28 2.17; Mo 3.73 -2.31 1.05; Mo -3.87 -2.28 1.10; Mo -3.14 -1.25 -3.32; Mo -3.17 2.97 -1.93; Mo 3.16 -1.25 -3.33; Mo 3.19 2.96 -1.95; Mo 0.01 1.56 -4.69; Mo -0.02 0.84 4.90; Mo 3.10 -1.97 3.53; Mo -3.15 -1.96 3.57; Mo 4.75 2.28 0.07; Mo -4.76 2.29 0.08; Mo -4.75 -1.95 -1.34; Mo 4.75 -1.94 -1.36; Mo 1.53 2.97 4.21; Mo 4.76 0.05 2.54; Mo -1.58 2.97 4.22; Mo -4.79 0.06 2.55; Mo -4.73 0.83 -2.61; Mo -1.56 -3.38 -4.00; Mo 4.74 0.83 -2.63; Mo 1.59 -3.39 -4.02; Mo -1.56 -0.56 -5.40; Mo 1.59 -0.56 -5.41; Mo 3.12 0.83 4.84; Mo -3.17 0.83 4.86; Mo -3.14 1.55 -4.70; Mo 3.16 1.55 -4.72; Mo 1.55 -1.26 5.60; Mo -1.59 -1.26 5.61; Mo -6.29 0.15 -0.39; Mo 0.01 -2.66 -6.10; Mo 6.25 -2.33 0.82; Mo 4.70 2.96 4.16; Mo -4.73 2.96 4.17; Mo 6.29 2.33 2.14; Mo -4.71 -3.39 -4.06; Mo 4.74 -3.39 -4.08; Mo -0.02 -3.39 6.33; Mo -4.71 -0.56 -5.45; Mo -6.30 2.96 -1.98; Mo -6.29 -1.24 -3.36; Mo 4.73 -0.56 -5.47; Mo -1.56 2.28 -6.78; Mo 1.55 1.55 6.99; Mo 1.59 2.27 -6.80; Mo -1.60 1.55 7.00; Mo 4.71 -1.25 5.54; Mo -3.14 -2.67 -6.13; Mo -4.75 -1.25 5.55; Mo 3.16 -2.67 -6.15; Mo 6.29 -1.99 3.39; Mo 0.01 0.14 -7.51; Mo -0.02 -0.56 7.73; Mo 3.13 -3.39 6.28; Mo -3.17 -3.39 6.30; Mo 6.28 0.82 4.79; Mo -6.29 1.55 -4.76; Mo -3.14 0.14 -7.52; Mo 3.17 0.13 -7.54; Mo 3.13 -0.56 7.67; Mo -3.17 -0.56 7.69; Mo 4.71 1.55 6.95; Mo -4.75 1.55 6.96; Mo -1.56 -1.95 -8.23; Mo -4.72 2.27 -6.85; Mo 1.59 -1.95 -8.25; Mo 4.74 2.27 -6.87; Mo 1.56 -2.67 8.41; Mo -1.60 -2.67 8.42; Mo -6.29 -2.67 -6.17; Mo 0.00 2.97 -8.88; Mo -0.03 2.27 9.12; Mo 6.28 -3.39 6.24; Mo -1.56 0.83 -9.49; Mo 1.57 0.83 -9.52; Mo -4.71 -1.94 -8.28; Mo 4.74 -1.94 -8.31; Mo -6.29 0.13 -7.57; Mo 3.13 2.27 9.06; Mo -3.11 2.97 -8.90; Mo -3.18 2.27 9.09; Mo 6.28 -0.56 7.64; Mo 3.15 2.97 -8.93; Mo 1.54 0.13 9.81; Mo -1.60 0.14 9.82; Mo 4.71 -2.66 8.36; Mo -4.75 -2.66 8.38; Mo 0.03 -1.26 -10.46; Mo -4.66 0.85 -9.61; Mo -0.02 -1.94 10.57; Mo 4.73 0.86 -9.70; Mo 4.71 0.13 9.76; Mo -4.74 0.14 9.78; Mo -3.17 -1.23 -10.49; Mo 3.20 -1.21 -10.54; Mo 3.13 -1.95 10.50; Mo -3.17 -1.94 10.53; Mo 6.28 2.28 9.02; Mo -6.28 2.96 -8.94; Mo -1.56 -3.38 -10.92; Mo 1.55 -3.42 -10.93; Mo 1.57 2.97 11.18; Mo -1.60 2.96 11.20; Mo -0.13 1.21 -11.68; Mo -0.01 0.86 11.95; Mo -2.69 1.20 -11.84; Mo 3.15 0.83 11.77; Mo 2.36 1.12 -11.97; Mo -3.22 0.85 11.85; Mo 6.29 -1.17 -10.56; Mo 6.28 -1.95 10.48; Mo -4.69 -3.42 -10.94; Mo 4.72 -3.46 -10.96; Mo 4.72 2.97 11.13; Mo -4.77 2.97 11.15; Mo 1.52 -1.21 12.79; Mo -1.57 -1.17 12.82; Mo -5.19 1.20 -12.10; Mo 4.85 1.21 -12.26; Mo 6.28 0.83 11.74; Mo 0.00 -3.46 -12.98; Mo 4.69 -1.26 12.71; Mo -4.72 -1.23 12.75; Mo 3.17 -3.42 -13.01; Mo -3.20 -3.42 -13.00; Mo 6.28 -3.38 -13.02"}, "run_times": ["relaxations with the learned potential PET-MAD, which propose the guest's sites, 3 runs (128 to 146 atoms): 107 to 153 s each on 16 vCPUs (AMD EPYC).", "r²SCAN relaxation, 15 runs (128 to 146 atoms): 177 to 1,334 s each on 8 vCPUs (AMD EPYC, AMD EPYC 9755, Intel Xeon, Intel Xeon 6975P-C).", "r²SCAN single point, with a search for lower electronic states, in the DFT code, 9 runs (128 to 146 atoms): 340 to 1,315 s each on 16 vCPUs (AMD EPYC, AMD EPYC 9755, Intel Xeon, Intel Xeon 6975P-C).", "PBEsol stresses of the perfect crystal, for its lattice, in the DFT code (1 atoms): 5 s on 16 vCPUs (AMD EPYC).", "PBEsol single point, with a search for lower electronic states, in the DFT code, 4 runs (128 to 146 atoms): 23 to 37 s each on one H100.", "PBEsol single point, with a search for lower electronic states, in the DFT code (128 atoms): 144 s on 16 vCPUs (AMD EPYC).", "RPBE stresses of the perfect crystal, for its lattice, in the DFT code (1 atoms): 4 s on 16 vCPUs (AMD EPYC).", "RPBE single point, with a search for lower electronic states, in the DFT code, 4 runs (128 to 146 atoms): 17 to 32 s each on one H100.", "RPBE single point, with a search for lower electronic states, in the DFT code (128 atoms): 100 s on 16 vCPUs (AMD EPYC).", "r²SCAN single point, with a search for lower electronic states, in the DFT code (146 atoms): 43 s on one H200.", "PBEsol single point, with a search for lower electronic states, in the DFT code, 2 runs (146 atoms): 21 to 32 s each on one H200.", "RPBE single point, with a search for lower electronic states, in the DFT code, 2 runs (146 atoms): 25 to 26 s each on one H200.", "r²SCAN relaxation (146 atoms): 13 s on one H200.", "r²SCAN relaxation, 5 runs (146 to 147 atoms): 18 to 29 s each on one H100.", "r²SCAN single point, with a search for lower electronic states, in the DFT code, 4 runs (146 atoms): 75 to 89 s each on one H100."]}